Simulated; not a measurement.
{"formula": "FrY2F7", "space_group": "Cmmm", "property": "orbital make-up of the electronic states", "method": {"name": "r²SCAN, with Löwdin's projections of the states", "program": "our DFT code", "known_error": "In our tests on 61 crystals, our DFT code and VASP agreed within 0.05 eV on a centre and 1 point on a share nine times in ten, but another choice of orbitals often changes a share by 10 to 60% of itself, and typically moves a centre by 0.1 eV, or by 0.3 for an early metal's d and 0.7 for a metal's p."}, "notes": ["Our DFT code projects the states on free atoms' orbitals, made orthogonal by Löwdin's method, and our own script averages over energy, so counts and shares are approximate.", "A shell's centre is the mean energy of the middle 80% of its filled states, over all its element's atoms, and its marks are the means around their 10% and 90% points. Its count includes its share of the bonds, so a formally empty shell has one too.", "What a shell has below the lowest energy that is counted, as in the 2s bands of N, O and F, is left out, so its count can be short.", "Energies are from the valence-band top, and states are counted down to −12 eV. A shell may have gaps between its marks, so its centre is a mean and needn't be a level. Weight in a distant band can pull a mark far out, and the centre too.", "The shares of the highest filled and the lowest empty state are means over any states that are degenerate with them. Those within 0.3 eV can differ, since a flatter band nearby can outweigh that state.", "The d shell of Y is wide enough to take in part of the neighbours' states, so its weight in the filled states can be too high.", "The values leave out spin–orbit coupling.", "The remaining notes are on the crystal's structure and ground state.", "Nearly all the compounds of Fr from which the hull is built are copies of like elements' compounds, so a missing competing phase is likelier than usual.", "The gap of a halide in r²SCAN is typically 25 to 35% too narrow, by our tests.", "With spin–orbit coupling a gap in r²SCAN is usually too narrow, so it needn't be nearer the real one than the gap without."], "caution": "Some of these results are doubtful; see the notes after them.", "values": {"filled_shells": {"Y 4d": {"electrons_per_atom": 0.9, "centre_eV": -2.16, "lower_mark_eV": -3.2, "upper_mark_eV": -1.2}, "F 2p": {"electrons_per_atom": 5.6, "centre_eV": -1.4, "lower_mark_eV": -2.6, "upper_mark_eV": -0.4}}, "shares_within_0.3_eV_of_the_valence_band_top_percent": {"F 2p": 92, "Y 4d": 1, "the rest": 7}, "shares_within_0.3_eV_of_the_conduction_band_bottom_percent": {"Y 4d": 4, "F 2p": 1, "the rest": 95}, "shares_of_the_highest_filled_state_percent": {"F 2p": 89, "the rest": 10}, "shares_of_the_lowest_empty_state_percent": {"Y 4d": 4, "the rest": 96}}, "structure": {"cell": {"a": 6.999, "b": 11.664, "c": 4.405}, "sites": [["Fr", "2a", 0, 0, 0], ["Y", "4j", 0, 0.3093, 0.5], ["F", "2c", 0.5, 0, 0.5], ["F", "4i", 0, 0.3018, 0], ["F", "8q", 0.1887, 0.1505, 0.5]], "relaxed_in": "r²SCAN", "starting_structure": "a guess, made by putting other elements into another crystal's structure, with its cell estimated from like compounds, by learned potentials and a fit to DFT's volumes"}, "ground_state": {"method": "r²SCAN", "program": "our DFT code", "energy_above_hull_meV_per_atom": 0, "magnetic_order": "none"}, "notes_on_the_results": {"notes": ["The rest of the states lies in shells that aren't named, such as most elements' outer s, or in no orbital, as between the atoms. At the conduction-band bottom it is so large that the named shells are a poor description. Most metals' empty p shells aren't projected on, so their neighbours' counts and shares take in part of that weight."]}, "run_times": {"this_property": ["Our DFT code, r²SCAN single point with density of states (10 atoms, 96 k-points, 1,053-point k-mesh for the density of states): 18 s on 16 vCPUs (Intel Xeon)."]}}